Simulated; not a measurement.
{"formula": "TlBa7(BO3)6", "space_group": "R-3", "property": "magnetic ground state among collinear orders", "method": {"name": "r²SCAN", "program": "dft", "known_error": "On oxides and halides that come out as metals without a U in our tests, it told rightly whether a magnet has a net moment or is an antiferromagnet in 25 of 44, and gave moments to 32 of 38 that have no magnetic order. Its competing phases and elements may have used any of our builds. Put on one zero, their energies agreed within 0.13 meV per atom in nine of ten, but about one magnetic run in fifty ended in another state."}, "notes": ["The moments are spins alone, and a site's is that within a sphere whose radius is about 0.4 of its atom's shortest bond.", "A label such as O1 counts that element's sites, in the structure's order.", "The values with spin–orbit coupling rest on a further run, with no atom moved and the spins started along c. All the others leave it out.", "Without a U, r²SCAN can turn an insulating oxide or halide with moments into a metal.", "r²SCAN can give a metal moments that are too large, or that the real one lacks, and can choose the wrong order."], "caution": "Some of these results are doubtful; see the notes after them.", "values": {"magnetic_order": "ferromagnetic", "kind_of_order_is_decided_in_this_method": false, "net_moment_μB_per_formula_unit": 1.0, "magnetisation_T": 0.024, "site_moments_μB": {"O1": 0.05, "O3": 0.04}, "spin_polarisation_at_fermi_level_percent": -99, "whole_band_gap_of_the_insulating_spin_eV": 3.0, "with_spin_orbit": {"net_spin_moment_μB_per_formula_unit": 1.0}, "without_it_on_the_same_k_points": {"net_spin_moment_μB_per_formula_unit": 1.0}, "list_of_orders": [{"order": "parallel spins", "energy_meV_per_magnetic_atom": 0}, {"order": "no moments", "energy_meV_per_magnetic_atom": 2.6}]}, "structure": {"cell": {"a": 13.148, "c": 9.734}, "sites": [["Tl", "3a", 0, 0, 0], ["Ba", "3b", 0, 0, 0.5], ["Ba", "18f", 0.0405, 0.4664, 0.8038], ["B", "18f", 0.0576, 0.1976, 0.7487], ["O", "18f", 0.0033, 0.2535, 0.6924], ["O", "18f", 0.0393, 0.1682, 0.8882], ["O", "18f", 0.0429, 0.8682, 0.6732]], "relaxed_in": "r²SCAN", "starting_structure": "a guess, made by putting other elements into another crystal's structure, and relaxing or resizing it with learned potentials"}, "ground_state": {"method": "r²SCAN", "program": "dft", "energy_above_hull_meV_per_atom": 7}, "notes_on_the_results": {"notes": ["By their coarse meshes of k-points, the list's energies can be several meV off.", "The polarisation is averaged over about 0.1 eV, and is negative since it favours the minority spin.", "The magnetic order is undecided, since the lowest states are too close to rank with confidence. One of them has no moments, and the values are for another.", "No state is clearly lower than this one, of those found from seven collinear starts. The list's distances and energies, per O, are from rougher runs with fewer k-points, on the structure relaxed from parallel spins. With the full k-points, and relaxed only where that promised a gain, the best other state lies 2.6 meV per O higher. One rougher run, whose opposed spins are slight within the atomic spheres, ended 0.6 meV per O above parallel spins, and isn't counted among the other states.", "The ground state's Fermi level lies less than 0.1 eV below a gap of about 2.8 eV, with 1 hole between them for every 32 atoms. A functional without exact exchange, or a high symmetry, can spread out a carrier that the real crystal traps. It is a half-metal, with its gap in the majority spin."]}}